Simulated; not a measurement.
{"material": "Pbam Y₄C₅(100) on Fm-3m AgCl(110)", "family": "metals on semiconductors and insulators", "design": {"substrate": "AgCl", "film": "Y4C5", "fit": 1}, "method": "One abrupt interface between two stoichiometric slabs in vacuum, at 0 K, with the film strained to the substrate. Indices are on the axes of each space group's standard setting. Each crystal was relaxed beforehand in r²SCAN+rVV10 in VASP. The learned potential PET-MAD ranked its faces and endings, and with D3 chose the arrangement, and but for magnetic metals and some other magnets set the film's thinning and inner displacements and each slab's far face, which DFT holds as they are. r²SCAN+rVV10 in our DFT code (PAW, 480 eV, dipole correction) relaxed up to 6 Å on each side of the interface, and the same atoms of each slab alone, for up to three pairs of endings. The values are those of the pair with the highest work of separation less the cost of its two cuts, which is the potential's less what the bare slabs gain in DFT. Band edges are those of the unstrained bulk crystals in HSE06, plus any spin–orbit shift from r²SCAN in VASP, lined up by the atoms' potentials in each slab's middle, and followed to the interface along any field there.", "check_against_measurements": {"summary": "The barriers were compared with published measurements on 249 pairs, whatever face was measured and with a pair's two barriers related by its measured gap, and were 0.45 eV off for electrons and 0.53 for holes (root mean square), with the largest misses on wide gaps. Their differences between two substrates under one metal beat predicting none, though for electrons only narrowly without the gaps of over 5 eV, but those between two metals on one substrate didn't: they were 0.44 eV off against 0.38, though 70% of those measured at 0.2 eV or more had the right sign. The works were compared with those of 62 pairs, mostly from liquid drops on ceramics or glass and then raised by 28% (the median by which the solid metals' calculated surface energies exceed their liquids' measured surface tensions), and were 0.76 J/m² too high on average, most of all on nitrides, SiC and diamond, and their differences were worse than predicting none (1.04 against 0.54 J/m²). The dipole is unchecked. Where two metals' barriers were calculated to differ by 0.65 eV or more, the measured difference was typically a third of that, so a ranking of metals is the calculation's, and may not hold in real contacts. The 25 electron barriers that were calculated at 0.6 eV or less, with 1.5 eV or more for holes, were 0.5 eV too low on average. About a fifth of the library was added after this comparison: most of its magnets, ordered alloys and semimetals, every crystal of over 24 atoms, and those with Pr, Nd or a noble gas. Eleven electron barriers with those metals, seven of them Cr's, were then 0.77 eV off, or 0.43 without Cr on BN, which was 2.2 eV too low. Three more were stopped unfinished.", "properties": {"electron barrier": {"bar": "missed, with an error in a change of substrate of 0.63 eV, against a bar of 0.40 and 1.31 for predicting no change", "least_change_taken_as_resolved": "0.65 eV"}, "hole barrier": {"bar": "missed, with an error in a change of substrate of 0.80 eV, against a bar of 0.40 and 1.71 for predicting no change", "least_change_taken_as_resolved": "0.8 eV"}}, "failed": {"a barrier's change between two metals on one substrate": "an error of 0.44 eV, against a bar of 0.40 and 0.38 for predicting no change", "work of separation": "an error in a change of 1.04 J/m², against a bar of 0.45 and 0.54 for predicting no change"}}, "known_limit": "Against measurements of liquid metals on crystals with a gap, this method's works of separation did worse than predicting no change. They are those of ideal, clean faces, and can be many times the measured ones, above all on diamond, SiC and nitrides. Our DFT code often warns that a k-mesh, which is shifted off Γ, lacks the crystal's symmetry. For 107 bulk crystals with that warning, the HSE06 gaps were within 0.1 eV of VASP's. Its effect on the slabs is untested.", "warnings": ["Nothing tests how far the two crystals would react in time, or whether this interface could be grown. Other faces, endings or oxygen contents can give very different values."], "caution": "Some of these results are doubtful; see the notes after them.", "substrate": {"formula": "AgCl", "space_group": "Fm-3m", "lattice_lengths_A": [5.502, 5.502, 5.502], "face": "(110)", "cells_in_the_ending": 1, "outer_planes_before_relaxing": "AgCl, AgCl at 1.9 Å", "on_the_relaxed_bare_face": "each element's outermost atom lies at a depth of 0.0 Å for Cl and 0.6 Å for Ag", "hse06_gap_eV": 2.36, "r2scan_rvv10_gap_without_spin_orbit_coupling_eV": 1.42, "spin_orbit_coupling_included": true, "bare_ionisation_energy_eV": 6.96, "bare_electron_affinity_eV": 4.6}, "film": {"formula": "Y4C5", "space_group": "Pbam", "lattice_lengths_A": [6.567, 11.939, 3.661], "face": "(100)", "cells_in_the_ending": 1, "outer_planes_before_relaxing": "Y, YC₂ at 0.9 Å, C at 1.6 Å, YC₂ at 2.4 Å (the cut goes through a plane of Y₂, and leaves it partly filled, with Y)", "on_the_relaxed_bare_face": "each element's outermost atom lies at a depth of 0.0 Å for Y and 0.6 Å for C", "note": "The lattice lengths are the unstrained crystal's, and the bare levels the strained film's.", "bare_work_function_eV": 3.47}, "fit": "3 cells of Y₄C₅(100) on 6 of AgCl(110), with [001] along [001], in 128.4 Å² and 252 atoms; the film is strained by +0.2% and −2.2% in the plane and +0.7% along its normal", "values": {"electron_barrier_eV": 0.54, "hole_barrier_eV": 1.82, "work_of_separation_J_per_m2": 2.18, "shortest_distance_across_A": 2.3, "interface_dipole_eV": -1.67}, "standard_errors": {}, "definitions": {"electron_barrier_eV": "The substrate's conduction edge less the Fermi level.", "hole_barrier_eV": "The Fermi level less the substrate's valence edge.", "work_of_separation_J_per_m2": "The energy to part the interface into two relaxed slabs, with the film still strained.", "shortest_distance_across_A": "The shortest distance between an atom of the substrate and one of the film.", "interface_dipole_eV": "How far joining raises the film's levels against the substrate's, from where a common vacuum level puts them."}, "search": ["the learned potential PET-MAD, with D3's dispersion, relaxed 32 placings, and has a work of separation of 1.99 J/m² for this one", "AgCl ends, before relaxing and in one cell of its face, in AgCl, AgCl at 1.9 Å", "Y₄C₅ ends, before relaxing and in one cell of its face, in Y, YC₂ at 0.9 Å, C at 1.6 Å, YC₂ at 2.4 Å (the cut goes through a plane of Y₂, and leaves it partly filled, with Y)"], "other_endings": [], "bonding": "shortest distance across 2.30 Å (C–Ag, the film's atom first); contacts within 1.17 times their covalent radii and 0.7 Å of both atoms' shortest: C–Ag 4.7 per nm² at 2.30–2.48 Å, Y–Cl 10.9 per nm² at 2.67–2.86 Å, Y–Ag 3.1 per nm² at 2.95–3.30 Å", "structure": {"cell_A": [[0.0, 11.004, 0.0], [-11.672, 0.0, 0.0], [0.0, 0.0, 50.4]], "symbols": "Ag Cl Ag Cl Ag Cl Ag Cl Ag Cl Ag Cl Ag Cl Ag Cl Ag Cl Ag Cl Ag Cl Ag Cl Ag Cl Ag Cl Ag Cl Ag Cl Ag Cl Ag Cl Ag Cl Ag Cl Ag Cl Ag Cl Ag Cl Ag Cl Ag Cl Ag Cl Ag Cl Ag Cl Ag Cl Ag Cl Ag Cl Ag Cl Ag Cl Ag Cl Ag Cl Ag Cl Ag Cl Ag Cl Ag Cl Ag Cl Ag Cl Ag Cl Ag Cl Ag Cl Ag Cl Ag Cl Ag Cl Ag Cl Ag Cl Ag Cl Ag Cl Ag Cl Ag Cl Ag Cl Ag Cl Ag Cl Ag Cl Ag Cl Ag Cl Ag Cl Ag Cl Ag Cl Ag Cl Ag Cl Ag Cl Ag Cl Ag Cl Ag Cl Ag Cl Ag Cl Ag Cl Ag Cl Y C Y C C C Y C Y Y C Y C C C Y C Y Y C Y C C C Y C Y Y C Y C C C Y C Y Y C Y C C C Y C Y Y C Y C C C Y C Y Y C Y C C C Y C Y Y C Y C C C Y C Y Y C Y C C C Y C Y Y C Y C C C Y C Y Y C Y C C C Y C Y Y C Y C C C Y C Y", "substrate_atoms": 144, "positions_from_the_learned_potential_A": [[-5.84, 2.77, 7.38], [-5.83, 0.02, 7.06], [-7.77, 0.02, 8.95], [-7.78, 2.77, 9.18], [-5.84, 2.75, 11.13], [-5.83, 0.01, 11.04], [-7.78, 0.0, 13.02], [-7.78, 2.75, 13.02], [-5.84, 2.75, 14.97], [-5.84, 0.0, 14.97], [-7.78, 0.0, 16.92], [-7.78, 2.75, 16.92], [-5.84, 2.75, 18.86], [-5.84, 0.0, 18.86], [-7.78, 0.0, 20.81], [-7.78, 2.75, 20.81], [-5.84, 2.75, 22.75], [-5.84, 0.0, 22.75], [-7.67, 10.04, 24.31], [-7.63, 2.42, 24.74], [-7.02, 2.94, 28.6], [-5.87, 10.44, 26.58], [-7.48, 1.16, 30.78], [-8.83, 4.58, 29.76], [-5.84, 8.27, 7.38], [-5.83, 5.52, 7.06], [-7.77, 5.52, 8.95], [-7.78, 8.27, 9.18], [-5.84, 8.25, 11.13], [-5.83, 5.51, 11.04], [-7.78, 5.5, 13.02], [-7.78, 8.25, 13.02], [-5.84, 8.25, 14.97], [-5.84, 5.5, 14.97], [-7.78, 5.5, 16.92], [-7.78, 8.25, 16.92], [-5.84, 8.25, 18.86], [-5.84, 5.5, 18.86], [-7.78, 5.5, 20.81], [-7.78, 8.25, 20.81], [-5.84, 8.25, 22.75], [-5.84, 5.5, 22.75], [-7.72, 4.98, 24.57], [-7.87, 7.6, 25.2], [-5.76, 7.89, 27.12], [-6.12, 5.23, 27.55], [-8.38, 6.66, 27.79], [-8.54, 8.36, 29.8], [-1.95, 2.77, 7.38], [-1.94, 0.02, 7.06], [-3.88, 0.02, 8.95], [-3.89, 2.77, 9.18], [-1.95, 2.75, 11.13], [-1.94, 0.01, 11.04], [-3.89, 0.0, 13.02], [-3.89, 2.75, 13.02], [-1.95, 2.75, 14.97], [-1.95, 0.0, 14.97], [-3.89, 0.0, 16.92], [-3.89, 2.75, 16.92], [-1.95, 2.75, 18.86], [-1.95, 0.0, 18.86], [-3.89, 0.0, 20.81], [-3.89, 2.75, 20.81], [-1.95, 2.75, 22.75], [-1.95, 0.0, 22.75], [-4.04, 0.31, 24.86], [-3.95, 2.99, 24.72], [-1.74, 3.28, 26.27], [-1.74, 0.55, 26.34], [-5.38, 0.66, 28.9], [-3.2, 2.69, 28.45], [-1.95, 8.27, 7.38], [-1.94, 5.52, 7.06], [-3.88, 5.52, 8.95], [-3.89, 8.27, 9.18], [-1.95, 8.25, 11.13], [-1.94, 5.51, 11.04], [-3.89, 5.5, 13.02], [-3.89, 8.25, 13.02], [-1.95, 8.25, 14.97], [-1.95, 5.5, 14.97], [-3.89, 5.5, 16.92], [-3.89, 8.25, 16.92], [-1.95, 8.25, 18.86], [-1.95, 5.5, 18.86], [-3.89, 5.5, 20.81], [-3.89, 8.25, 20.81], [-1.95, 8.25, 22.75], [-1.95, 5.5, 22.75], [-3.29, 5.38, 25.26], [-4.14, 7.73, 24.86], [-2.37, 9.2, 25.84], [-2.56, 6.18, 27.97], [-5.06, 6.35, 29.59], [-3.19, 9.72, 28.54], [-9.73, 2.77, 7.38], [-9.72, 0.02, 7.06], [-11.66, 0.02, 8.95], [-0.0, 2.77, 9.18], [-9.73, 2.75, 11.13], [-9.72, 0.01, 11.04], [0.0, 0.0, 13.02], [0.0, 2.75, 13.02], [-9.73, 2.75, 14.97], [-9.73, 0.0, 14.97], [0.0, 0.0, 16.92], [0.0, 2.75, 16.92], [-9.73, 2.75, 18.86], [-9.73, 0.0, 18.86], [0.0, 0.0, 20.81], [0.0, 2.75, 20.81], [-9.73, 2.75, 22.75], [-9.73, 0.0, 22.75], [-11.63, 10.8, 24.59], [-11.51, 2.62, 24.62], [-9.32, 2.5, 26.7], [-9.45, 10.71, 26.25], [-8.12, 0.5, 28.22], [-11.54, 2.59, 28.68], [-9.73, 8.27, 7.38], [-9.72, 5.52, 7.06], [-11.66, 5.52, 8.95], [-0.0, 8.27, 9.18], [-9.73, 8.25, 11.13], [-9.72, 5.51, 11.04], [0.0, 5.5, 13.02], [0.0, 8.25, 13.02], [-9.73, 8.25, 14.97], [-9.73, 5.5, 14.97], [0.0, 5.5, 16.92], [0.0, 8.25, 16.92], [-9.73, 8.25, 18.86], [-9.73, 5.5, 18.86], [0.0, 5.5, 20.81], [0.0, 8.25, 20.81], [-9.73, 8.25, 22.75], [-9.73, 5.5, 22.75], [-0.27, 5.28, 24.72], [-0.13, 7.98, 24.79], [-10.35, 8.39, 26.96], [-9.99, 5.02, 26.41], [-11.28, 6.32, 28.44], [-11.55, 10.09, 28.82], [-7.46, 0.75, 43.34], [-9.78, 0.75, 42.76], [-4.63, 9.92, 42.34], [-10.86, 0.75, 42.09], [-7.02, 9.92, 41.84], [-3.04, 0.75, 40.9], [-9.4, 9.92, 41.07], [-4.36, 0.75, 40.82], [-6.57, 0.75, 40.1], [-0.75, 0.75, 40.11], [-10.14, 0.75, 39.36], [-3.52, 9.92, 39.14], [-8.85, 0.74, 39.11], [-1.2, 9.91, 38.45], [-5.25, 0.75, 37.82], [-10.57, 9.91, 37.74], [-3.96, 0.75, 37.53], [-1.71, 0.75, 36.83], [-7.54, 0.75, 36.76], [-9.8, 0.75, 36.06], [-4.72, 9.91, 35.86], [-11.08, 0.75, 35.74], [-7.03, 9.92, 35.19], [-2.96, 0.74, 34.43], [-9.36, 9.96, 34.44], [-4.26, 0.74, 34.22], [-6.57, 0.74, 33.6], [-0.72, 0.77, 33.3], [-10.15, 0.8, 32.65], [-3.55, 9.9, 32.46], [-8.8, 0.77, 32.58], [-1.24, 9.92, 31.73], [-5.2, 0.75, 31.52], [-10.35, 9.92, 31.16], [-4.1, 0.75, 30.86], [-1.8, 0.76, 29.96], [-7.46, 4.42, 43.34], [-9.78, 4.41, 42.76], [-4.63, 2.59, 42.34], [-10.86, 4.42, 42.09], [-7.02, 2.58, 41.84], [-3.04, 4.42, 40.9], [-9.4, 2.58, 41.07], [-4.36, 4.42, 40.82], [-6.57, 4.42, 40.1], [-0.75, 4.41, 40.11], [-10.14, 4.42, 39.36], [-3.52, 2.58, 39.14], [-8.85, 4.41, 39.11], [-1.2, 2.58, 38.45], [-5.25, 4.42, 37.82], [-10.57, 2.57, 37.74], [-3.96, 4.42, 37.53], [-1.71, 4.42, 36.83], [-7.54, 4.42, 36.76], [-9.8, 4.42, 36.06], [-4.73, 2.58, 35.86], [-11.08, 4.41, 35.71], [-7.04, 2.58, 35.19], [-2.99, 4.39, 34.47], [-9.37, 2.57, 34.43], [-4.29, 4.4, 34.23], [-6.58, 4.4, 33.53], [-0.75, 4.41, 33.34], [-10.19, 4.43, 32.76], [-3.55, 2.58, 32.48], [-8.88, 4.42, 32.82], [-1.24, 2.59, 31.68], [-5.12, 4.43, 31.52], [-10.34, 2.65, 31.09], [-4.03, 4.49, 30.88], [-1.75, 4.41, 30.04], [-7.46, 8.08, 43.34], [-9.78, 8.08, 42.76], [-4.63, 6.25, 42.34], [-10.86, 8.09, 42.09], [-7.02, 6.25, 41.84], [-3.04, 8.09, 40.9], [-9.4, 6.25, 41.07], [-4.36, 8.09, 40.82], [-6.57, 8.09, 40.1], [-0.75, 8.08, 40.11], [-10.14, 8.08, 39.36], [-3.52, 6.25, 39.14], [-8.85, 8.08, 39.11], [-1.2, 6.25, 38.45], [-5.25, 8.09, 37.82], [-10.57, 6.24, 37.74], [-3.96, 8.09, 37.53], [-1.71, 8.08, 36.83], [-7.54, 8.09, 36.76], [-9.8, 8.09, 36.06], [-4.74, 6.25, 35.86], [-11.08, 8.1, 35.71], [-7.03, 6.25, 35.17], [-3.01, 8.1, 34.49], [-9.37, 6.26, 34.46], [-4.29, 8.1, 34.22], [-6.59, 8.09, 33.52], [-0.76, 8.11, 33.35], [-10.2, 8.14, 32.79], [-3.49, 6.24, 32.55], [-8.89, 8.1, 32.84], [-1.19, 6.25, 31.73], [-5.12, 8.05, 31.52], [-10.29, 6.33, 31.19], [-4.03, 7.96, 30.86], [-1.68, 8.07, 30.03]], "relaxed_positions_A": [[-5.84, 2.77, 7.38], [-5.83, 0.02, 7.06], [-7.77, 0.02, 8.95], [-7.78, 2.77, 9.18], [-5.84, 2.75, 11.13], [-5.83, 0.01, 11.04], [-7.78, 0.0, 13.02], [-7.78, 2.75, 13.02], [-5.84, 2.75, 14.97], [-5.84, 0.0, 14.97], [-7.78, 0.0, 16.92], [-7.78, 2.75, 16.92], [-5.84, 2.75, 18.86], [-5.84, 0.0, 18.86], [-7.78, 0.0, 20.81], [-7.78, 2.75, 20.81], [-5.84, 2.75, 22.75], [-5.84, 0.0, 22.75], [-7.6, 11.11, 24.67], [-7.71, 2.88, 24.74], [-7.4, 3.63, 30.03], [-5.76, 11.1, 26.69], [-7.81, 1.04, 30.83], [-8.27, 6.09, 29.8], [-5.84, 8.27, 7.38], [-5.83, 5.52, 7.06], [-7.77, 5.52, 8.95], [-7.78, 8.27, 9.18], [-5.84, 8.25, 11.13], [-5.83, 5.51, 11.04], [-7.78, 5.5, 13.02], [-7.78, 8.25, 13.02], [-5.84, 8.25, 14.97], [-5.84, 5.5, 14.97], [-7.78, 5.5, 16.92], [-7.78, 8.25, 16.92], [-5.84, 8.25, 18.86], [-5.84, 5.5, 18.86], [-7.78, 5.5, 20.81], [-7.78, 8.25, 20.81], [-5.84, 8.25, 22.75], [-5.84, 5.5, 22.75], [-7.72, 5.57, 24.63], [-7.72, 8.28, 24.78], [-5.72, 8.57, 26.72], [-5.86, 6.01, 27.04], [-8.41, 7.74, 27.52], [-8.41, 9.61, 29.45], [-1.95, 2.77, 7.38], [-1.94, 0.02, 7.06], [-3.88, 0.02, 8.95], [-3.89, 2.77, 9.18], [-1.95, 2.75, 11.13], [-1.94, 0.01, 11.04], [-3.89, 0.0, 13.02], [-3.89, 2.75, 13.02], [-1.95, 2.75, 14.97], [-1.95, 0.0, 14.97], [-3.89, 0.0, 16.92], [-3.89, 2.75, 16.92], [-1.95, 2.75, 18.86], [-1.95, 0.0, 18.86], [-3.89, 0.0, 20.81], [-3.89, 2.75, 20.81], [-1.95, 2.75, 22.75], [-1.95, 0.0, 22.75], [-3.87, 0.13, 24.8], [-3.98, 3.01, 24.7], [-1.85, 3.08, 26.22], [-1.68, 0.24, 26.27], [-5.8, 1.6, 28.92], [-3.2, 2.44, 28.29], [-1.95, 8.27, 7.38], [-1.94, 5.52, 7.06], [-3.88, 5.52, 8.95], [-3.89, 8.27, 9.18], [-1.95, 8.25, 11.13], [-1.94, 5.51, 11.04], [-3.89, 5.5, 13.02], [-3.89, 8.25, 13.02], [-1.95, 8.25, 14.97], [-1.95, 5.5, 14.97], [-3.89, 5.5, 16.92], [-3.89, 8.25, 16.92], [-1.95, 8.25, 18.86], [-1.95, 5.5, 18.86], [-3.89, 5.5, 20.81], [-3.89, 8.25, 20.81], [-1.95, 8.25, 22.75], [-1.95, 5.5, 22.75], [-3.9, 5.56, 24.84], [-3.71, 8.13, 24.89], [-1.54, 8.53, 26.68], [-2.42, 5.86, 27.91], [-5.02, 5.93, 29.44], [-3.36, 9.48, 28.41], [-9.73, 2.77, 7.38], [-9.72, 0.02, 7.06], [-11.66, 0.02, 8.95], [-0.0, 2.77, 9.18], [-9.73, 2.75, 11.13], [-9.72, 0.01, 11.04], [0.0, 0.0, 13.02], [0.0, 2.75, 13.02], [-9.73, 2.75, 14.97], [-9.73, 0.0, 14.97], [0.0, 0.0, 16.92], [0.0, 2.75, 16.92], [-9.73, 2.75, 18.86], [-9.73, 0.0, 18.86], [0.0, 0.0, 20.81], [0.0, 2.75, 20.81], [-9.73, 2.75, 22.75], [-9.73, 0.0, 22.75], [-11.53, 11.22, 24.54], [-11.57, 3.07, 24.71], [-7.29, 3.74, 27.24], [-9.53, 11.18, 26.39], [-8.48, 1.55, 28.23], [-11.2, 4.09, 29.08], [-9.73, 8.27, 7.38], [-9.72, 5.52, 7.06], [-11.66, 5.52, 8.95], [-0.0, 8.27, 9.18], [-9.73, 8.25, 11.13], [-9.72, 5.51, 11.04], [0.0, 5.5, 13.02], [0.0, 8.25, 13.02], [-9.73, 8.25, 14.97], [-9.73, 5.5, 14.97], [0.0, 5.5, 16.92], [0.0, 8.25, 16.92], [-9.73, 8.25, 18.86], [-9.73, 5.5, 18.86], [0.0, 5.5, 20.81], [0.0, 8.25, 20.81], [-9.73, 8.25, 22.75], [-9.73, 5.5, 22.75], [0.0, 5.64, 24.79], [0.04, 8.2, 24.62], [-10.76, 9.36, 27.67], [-9.57, 5.55, 26.55], [-11.32, 6.85, 28.09], [-11.34, 11.65, 29.07], [-7.86, 0.46, 43.29], [-10.18, 0.46, 42.72], [-5.03, 9.64, 42.29], [-11.26, 0.46, 42.05], [-7.42, 9.63, 41.79], [-3.44, 0.47, 40.86], [-9.8, 9.63, 41.02], [-4.76, 0.47, 40.78], [-6.97, 0.47, 40.06], [-1.15, 0.46, 40.07], [-10.54, 0.46, 39.32], [-3.92, 9.63, 39.09], [-9.25, 0.46, 39.07], [-1.6, 9.63, 38.4], [-5.65, 0.47, 37.77], [-10.97, 9.62, 37.7], [-4.36, 0.47, 37.49], [-2.11, 0.46, 36.79], [-7.94, 0.47, 36.72], [-10.2, 0.47, 36.02], [-5.11, 9.64, 35.79], [-11.45, 0.47, 35.61], [-7.42, 9.63, 35.16], [-3.31, 0.45, 34.33], [-9.74, 9.65, 34.37], [-4.63, 0.46, 34.22], [-6.93, 0.45, 33.58], [-1.09, 0.44, 33.27], [-10.51, 0.43, 32.6], [-3.91, 9.64, 32.43], [-9.18, 0.45, 32.58], [-1.59, 9.64, 31.56], [-5.61, 0.48, 31.45], [-10.75, 9.66, 30.96], [-4.54, 0.54, 30.77], [-2.21, 0.45, 29.98], [-7.86, 4.13, 43.29], [-10.18, 4.13, 42.72], [-5.03, 2.3, 42.29], [-11.26, 4.13, 42.05], [-7.42, 2.3, 41.79], [-3.44, 4.13, 40.86], [-9.8, 2.3, 41.02], [-4.76, 4.14, 40.78], [-6.97, 4.13, 40.06], [-1.15, 4.13, 40.07], [-10.54, 4.13, 39.32], [-3.92, 2.3, 39.09], [-9.25, 4.13, 39.07], [-1.6, 2.29, 38.4], [-5.65, 4.14, 37.77], [-10.97, 2.29, 37.7], [-4.36, 4.13, 37.49], [-2.11, 4.13, 36.79], [-7.94, 4.13, 36.72], [-10.2, 4.14, 36.02], [-5.12, 2.3, 35.79], [-11.47, 4.13, 35.64], [-7.43, 2.3, 35.16], [-3.35, 4.12, 34.36], [-9.74, 2.3, 34.38], [-4.67, 4.13, 34.22], [-6.96, 4.12, 33.48], [-1.1, 4.13, 33.34], [-10.54, 4.13, 32.67], [-3.87, 2.3, 32.49], [-9.22, 4.15, 32.65], [-1.58, 2.29, 31.65], [-5.55, 4.1, 31.45], [-10.81, 2.31, 31.1], [-4.44, 4.18, 30.81], [-2.09, 4.16, 30.09], [-7.86, 7.8, 43.29], [-10.18, 7.8, 42.72], [-5.03, 5.97, 42.29], [-11.26, 7.8, 42.05], [-7.42, 5.97, 41.79], [-3.44, 7.8, 40.86], [-9.8, 5.96, 41.02], [-4.76, 7.81, 40.78], [-6.97, 7.8, 40.06], [-1.15, 7.8, 40.07], [-10.54, 7.8, 39.32], [-3.92, 5.97, 39.09], [-9.25, 7.79, 39.07], [-1.6, 5.96, 38.4], [-5.65, 7.8, 37.77], [-10.97, 5.96, 37.7], [-4.36, 7.8, 37.49], [-2.11, 7.8, 36.79], [-7.94, 7.8, 36.72], [-10.2, 7.81, 36.02], [-5.13, 5.97, 35.78], [-11.46, 7.81, 35.62], [-7.42, 5.97, 35.14], [-3.32, 7.83, 34.37], [-9.73, 5.97, 34.4], [-4.63, 7.81, 34.21], [-6.94, 7.8, 33.48], [-1.09, 7.83, 33.28], [-10.51, 7.85, 32.61], [-3.84, 5.96, 32.53], [-9.21, 7.81, 32.68], [-1.57, 5.97, 31.66], [-5.47, 7.8, 31.5], [-10.65, 5.94, 31.08], [-4.42, 7.69, 30.79], [-2.09, 7.76, 30.01]], "largest_force_eV_per_A": 0.056}, "notes_on_the_results": {"warnings": ["The joined cell has rearranged, moving an atom of Ag in AgCl by 3.8 Å, and another search could end elsewhere.", "The crystals have begun to react or mix, and the values include that. These atoms have lost at least half of their shortest bonds to their own crystal, and are bonded to the other: 3 Ag of AgCl (from Cl to C) and 4 Cl of AgCl (from Ag to Y).", "Alone, the slab of AgCl has rearranged, moving an atom of Ag by 2.0 Å. Its bare levels are that slab's, and the work is measured against it."]}, "run_times": ["structure search with the learned potential PET-MAD and D3 (252 atoms): 1,471 s on 16 vCPUs (AMD EPYC).", "r²SCAN+rVV10 potentials and edges of a bulk crystal in our DFT code (2 atoms): 7 s on 16 vCPUs (Intel Xeon).", "HSE06 band edges of a bulk crystal in our DFT code (2 atoms): 9 s on 16 vCPUs (Intel Xeon).", "r²SCAN+rVV10 relaxation of a slab in our DFT code, 5 runs (108 to 252 atoms): 237 to 3,866 s each on 16 vCPUs (Intel Xeon).", "r²SCAN+rVV10 single point of a slab in our DFT code, 2 runs (144 to 252 atoms): 322 to 674 s each on 60 vCPUs (Intel Xeon).", "r²SCAN+rVV10 single point of a slab in our DFT code (108 atoms): 220 s on 16 vCPUs (Intel Xeon)."]}